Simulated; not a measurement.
{"formula": "LiLuSiO4", "space_group": "Pnma", "property": "effective masses", "method": {"name": "r²SCAN without spin–orbit coupling or phonons, as the bare bands' conductivity masses, averaged over each edge's carriers at 300 K", "program": "The DFT code and BoltzTraP2 26.3.1", "known_error": "In our tests against HSE06 with spin–orbit coupling, r²SCAN's mean masses were 8% off for the electrons of 12 semiconductors and 13% off for the holes of nine, which were mostly too light."}, "notes": ["A carrier's mass is the harmonic mean over directions.", "The distance to the next band is the least at one k-point, among the states within 0.1 eV of the edge.", "r²SCAN puts lutetium's filled 4f level too high, so it may form the valence top here or mix into it, where a real crystal's doesn't.", "The remaining notes are on the crystal's structure and ground state.", "The gap in r²SCAN is typically 20 to 30% too narrow, by our tests."], "structure": {"cell": {"a": 10.702, "b": 6.198, "c": 4.881}, "sites": [["Li", "4a", 0, 0, 0], ["Lu", "4c", 0.2232, 0.25, 0.4767], ["Si", "4c", 0.4129, 0.25, 0.9149], ["O", "4c", 0.0519, 0.25, 0.7158], ["O", "4c", 0.4037, 0.25, 0.2434], ["O", "8d", 0.1621, 0.545, 0.2714]], "relaxed_in": "r²SCAN", "starting_structure": "a guess, made by putting other elements into another crystal's structure, and relaxing or resizing it with learned potentials"}, "values": {"electron_mass_mₑ": 0.53, "electron_masses_by_direction_mₑ": {"along a": 0.51, "along b": 0.52, "along c": 0.55}, "electron_density_of_states_mass_mₑ": 0.52, "effective_density_of_conduction_states_at_300_K_per_cm3": 9.4e+18, "conduction_bottom_at": "Γ", "distance_to_the_next_conduction_band_eV": 0.92, "hole_mass_mₑ": 2.9, "hole_masses_by_direction_mₑ": {"along b": 1.7, "along a": 4.1, "along c": 4.6}, "hole_density_of_states_mass_mₑ": 3.5, "effective_density_of_valence_states_at_300_K_per_cm3": 1.6e+20, "valence_top_at": "Γ", "distance_to_the_next_valence_band_eV": 0.0}, "ground_state": {"method": "r²SCAN", "program": "dft", "energy_above_hull_meV_per_atom": 0, "magnetic_order": "none"}, "run_times": {"this_property": ["r²SCAN single point with band energies, 5 runs (28 atoms, 36 k-points): from 11 s (bands at 40 k-points) to 68 s (bands at 320 k-points) on 16 vCPUs (Intel Xeon), summing to 3.3 min.", "BoltzTraP2, band interpolation and Boltzmann transport (28 atoms, 9 bands, 486 irreducible k-points): 7 s on 4 vCPUs (AMD EPYC).", "Together these used 53 vCPU-minutes."]}}